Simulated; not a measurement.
{"material": "P2₁/m ZrSe₃(001) on I222 Ag₂BaSnSe₄(100)", "family": "junctions of semiconductors and insulators", "design": {"substrate": "Ag2BaSnSe4", "film": "ZrSe3", "fit": 1}, "method": "One abrupt interface between two stoichiometric slabs in vacuum, at 0 K, with the film strained to the substrate. Indices are on the axes of each space group's standard setting. Each crystal was relaxed beforehand in r²SCAN+rVV10 in VASP. The learned potential PET-MAD ranked its faces and endings, and with D3 chose the arrangement, and but for magnetic metals and some other magnets set the film's thinning and inner displacements and each slab's far face, which DFT holds as they are. r²SCAN+rVV10 in our DFT code (PAW, 480 eV, dipole correction) relaxed up to 6 Å on each side of the interface, and the same atoms of each slab alone, for up to three pairs of endings. The values are those of the pair with the highest work of separation less the cost of its two cuts, which is the potential's less what the bare slabs gain in DFT. Band edges are those of the unstrained bulk crystals in HSE06, plus any spin–orbit shift from r²SCAN in VASP, lined up by the atoms' potentials in each slab's middle, and followed to the interface along any field there.", "check_against_measurements": {"summary": "The valence offsets were compared with published measurements on 103 pairs, whatever face was measured, and the conduction offsets on 40, many of them derived from measured gaps. They were 0.91 and 0.93 eV off (root mean square). Half of the valence offsets were within 0.38 eV, but 19 missed by over 1 eV, and the worst by 3.9 eV. Sorted afterwards, those with a face that is said to be made neutral by a partly filled plane, or with a warning of a field, did no better than predicting no change, and those with a gap of over 6 eV were about 1.2 eV off. The work and the dipole are unchecked. About a fifth of the library was added after this comparison: most of its magnets, ordered alloys and semimetals, every crystal of over 24 atoms, and those with Pr, Nd or a noble gas.", "properties": {"valence offset": {"bar": "missed, with a mean error in a change of 0.92 eV, against a bar of 0.35 and 1.76 for predicting no change", "least_change_taken_as_resolved": "0.95 eV"}, "conduction offset": {"bar": "missed, with a mean error in a change of 0.70 eV, against a bar of 0.35 and 1.42 for predicting no change", "least_change_taken_as_resolved": "0.95 eV"}}}, "warnings": ["Nothing tests how far the two crystals would react in time, or whether this interface could be grown. Other faces, endings or oxygen contents can give very different values."], "caution": "Some of these results are doubtful; see the notes after them.", "substrate": {"formula": "Ag2BaSnSe4", "space_group": "I222", "lattice_lengths_A": [7.139, 7.479, 8.349], "face": "(100)", "cells_in_the_ending": 1, "outer_planes_before_relaxing": "Se₂, Ag₂BaSn at 1.5 Å, Se₂ at 2.9 Å", "on_the_relaxed_bare_face": "each element's outermost atom lies at a depth of 0.0 Å for Se, 1.3 Å for Sn, 1.6 Å for Ag and 1.7 Å for Ba", "hse06_gap_eV": 0.87, "r2scan_rvv10_gap_without_spin_orbit_coupling_eV": 0.39, "spin_orbit_coupling_included": true, "bare_ionisation_energy_eV": 4.88, "bare_electron_affinity_eV": 4.01}, "film": {"formula": "ZrSe3", "space_group": "P2_1/m", "lattice_lengths_A": [5.418, 3.761, 9.544], "face": "(001)", "cells_in_the_ending": 1, "outer_planes_before_relaxing": "Se₂, Zr at 1.7 Å, Se at 2.6 Å", "on_the_relaxed_bare_face": "each element's outermost atom lies at a depth of 0.0 Å for Se and 1.6 Å for Zr", "note": "The lattice lengths are the unstrained crystal's, and the bare levels the strained film's.", "hse06_gap_eV": 0.95, "r2scan_rvv10_gap_without_spin_orbit_coupling_eV": 0.56, "spin_orbit_coupling_included": true, "bare_ionisation_energy_eV": 5.7, "bare_electron_affinity_eV": 4.75}, "fit": "6 cells of ZrSe₃(001) on 2 of Ag₂BaSnSe₄(100), with [010] along [010], in 124.9 Å² and 256 atoms; the film is strained by +2.7% and −0.6% in the plane and +0.1% along its normal", "values": {"valence_offset_eV": -0.83, "conduction_offset_eV": -0.76, "work_of_separation_J_per_m2": 0.2, "shortest_distance_across_A": 3.54, "interface_dipole_eV": -0.01, "alignment": "staggered (type II), with the lower conduction edge in ZrSe₃ and the higher valence edge in Ag₂BaSnSe₄"}, "standard_errors": {"valence_offset_eV": 0.2, "conduction_offset_eV": 0.2, "interface_dipole_eV": 0.2}, "definitions": {"valence_offset_eV": "The film's valence edge less the substrate's.", "conduction_offset_eV": "The film's conduction edge less the substrate's.", "work_of_separation_J_per_m2": "The energy to part the interface into two relaxed slabs, with the film still strained.", "shortest_distance_across_A": "The shortest distance between an atom of the substrate and one of the film.", "interface_dipole_eV": "How far joining raises the film's levels against the substrate's, from where a common vacuum level puts them.", "standard_errors": "Rough allowances for tied endings, a field in a slab, charge in r²SCAN's bands or a semimetal's gap on the k-mesh. They aren't statistical, and leave out the method's own error."}, "search": ["the learned potential PET-MAD, with D3's dispersion, relaxed 32 placings, and has a work of separation of 0.19 J/m² for this one", "Ag₂BaSnSe₄ ends, before relaxing and in one cell of its face, in Se₂, Ag₂BaSn at 1.5 Å, Se₂ at 2.9 Å", "ZrSe₃ ends, before relaxing and in one cell of its face, in Se₂, Zr at 1.7 Å, Se at 2.6 Å"], "other_endings": [], "bonding": "shortest distance across 3.54 Å (Se–Se, the film's atom first); contacts within 1.17 times their covalent radii and 0.7 Å of both atoms' shortest: none", "structure": {"cell_A": [[7.479, 0.0, 0.0], [0.0, 16.699, 0.0], [0.0, 0.0, 67.2]], "symbols": "Se Se Ag Ag Ba Sn Se Se Se Se Ag Ag Ba Sn Se Se Se Se Ag Ag Ba Sn Se Se Se Se Ag Ag Ba Sn Se Se Se Se Ag Ag Ba Sn Se Se Se Se Ag Ag Ba Sn Se Se Se Se Ag Ag Ba Sn Se Se Se Se Ag Ag Ba Sn Se Se Se Se Ag Ag Ba Sn Se Se Se Se Ag Ag Ba Sn Se Se Se Se Ag Ag Ba Sn Se Se Se Se Ag Ag Ba Sn Se Se Se Se Ag Ag Ba Sn Se Se Se Se Ag Ag Ba Sn Se Se Se Se Zr Se Se Zr Se Se Se Se Zr Se Se Zr Se Se Se Se Zr Se Se Zr Se Se Se Se Zr Se Se Zr Se Se Se Se Zr Se Se Zr Se Se Se Se Zr Se Se Zr Se Se Se Se Zr Se Se Zr Se Se Se Se Zr Se Se Zr Se Se Se Se Zr Se Se Zr Se Se Se Se Zr Se Se Zr Se Se Se Se Zr Se Se Zr Se Se Se Se Zr Se Se Zr Se Se Se Se Zr Se Se Zr Se Se Se Se Zr Se Se Zr Se Se Se Se Zr Se Se Zr Se Se Se Se Zr Se Se Zr Se Se Se Se Zr Se Se Zr Se Se Se Se Zr Se Se Zr Se Se", "substrate_atoms": 112, "positions_from_the_learned_potential_A": [[5.2, 1.6, 7.33], [2.29, 6.76, 7.32], [7.22, 1.43, 8.97], [0.27, 6.92, 8.97], [3.73, 4.18, 9.0], [3.74, 0.0, 8.6], [2.15, 1.39, 10.12], [5.33, 6.96, 10.12], [1.54, 5.63, 11.02], [5.93, 2.73, 11.02], [3.79, 6.74, 12.33], [3.68, 1.62, 12.34], [7.48, 0.0, 12.49], [7.48, 4.18, 12.39], [6.0, 5.63, 13.86], [1.48, 2.72, 13.86], [5.22, 1.45, 14.5], [2.26, 6.9, 14.5], [0.0, 2.68, 15.97], [0.0, 5.67, 15.97], [3.74, 4.17, 15.97], [3.74, 0.0, 15.97], [2.26, 1.45, 17.43], [5.22, 6.9, 17.43], [1.48, 5.63, 18.07], [6.0, 2.72, 18.07], [3.74, 6.86, 19.54], [3.74, 1.49, 19.54], [0.0, 0.0, 19.54], [0.0, 4.17, 19.54], [6.0, 5.63, 21.0], [1.48, 2.72, 21.0], [5.22, 1.45, 21.64], [2.26, 6.9, 21.64], [0.0, 2.68, 23.11], [0.0, 5.67, 23.11], [3.74, 4.17, 23.11], [3.74, 0.0, 23.11], [2.26, 1.45, 24.57], [5.22, 6.9, 24.57], [1.48, 5.63, 25.21], [6.0, 2.72, 25.21], [3.72, 6.55, 26.74], [3.75, 1.77, 26.75], [7.48, 0.0, 26.6], [0.0, 4.17, 26.68], [5.95, 5.59, 28.1], [1.54, 2.75, 28.1], [5.32, 1.45, 28.95], [2.17, 6.88, 28.94], [0.2, 1.43, 30.15], [7.28, 6.91, 30.14], [3.76, 4.17, 30.2], [3.76, 16.69, 30.42], [2.25, 1.54, 31.72], [5.25, 6.82, 31.74], [5.2, 9.95, 7.33], [2.29, 15.11, 7.32], [7.22, 9.78, 8.97], [0.27, 15.27, 8.97], [3.73, 12.53, 9.0], [3.74, 8.35, 8.6], [2.15, 9.74, 10.12], [5.33, 15.31, 10.12], [1.54, 13.98, 11.02], [5.93, 11.08, 11.02], [3.79, 15.09, 12.33], [3.68, 9.97, 12.34], [7.48, 8.35, 12.49], [7.48, 12.53, 12.39], [6.0, 13.98, 13.86], [1.48, 11.07, 13.86], [5.22, 9.8, 14.5], [2.26, 15.25, 14.5], [0.0, 11.03, 15.97], [0.0, 14.02, 15.97], [3.74, 12.52, 15.97], [3.74, 8.35, 15.97], [2.26, 9.8, 17.43], [5.22, 15.25, 17.43], [1.48, 13.98, 18.07], [6.0, 11.07, 18.07], [3.74, 15.21, 19.54], [3.74, 9.84, 19.54], [0.0, 8.35, 19.54], [0.0, 12.52, 19.54], [6.0, 13.98, 21.0], [1.48, 11.07, 21.0], [5.22, 9.8, 21.64], [2.26, 15.25, 21.64], [0.0, 11.03, 23.11], [0.0, 14.02, 23.11], [3.74, 12.52, 23.11], [3.74, 8.35, 23.11], [2.26, 9.8, 24.57], [5.22, 15.25, 24.57], [1.48, 13.98, 25.21], [6.0, 11.07, 25.21], [3.71, 15.0, 26.73], [3.75, 10.15, 26.74], [0.01, 8.35, 26.6], [0.0, 12.52, 26.67], [5.94, 13.95, 28.07], [1.53, 11.1, 28.09], [5.29, 9.77, 28.92], [2.2, 15.27, 28.93], [0.15, 9.79, 30.11], [7.31, 15.26, 30.09], [3.75, 12.52, 30.16], [3.72, 8.34, 30.42], [2.2, 9.92, 31.65], [5.29, 15.13, 31.67], [5.61, 16.55, 59.88], [5.63, 3.08, 59.88], [0.02, 4.25, 58.24], [0.02, 1.47, 57.3], [5.63, 4.25, 56.26], [5.63, 1.46, 55.32], [0.01, 2.64, 53.69], [0.02, 0.31, 53.66], [5.61, 4.14, 50.43], [5.64, 1.81, 50.4], [0.02, 2.98, 48.76], [0.02, 0.2, 47.83], [5.63, 2.98, 46.78], [5.63, 0.19, 45.85], [0.01, 1.37, 44.22], [0.02, 4.6, 44.18], [5.61, 2.87, 40.95], [5.64, 0.54, 40.92], [0.02, 1.72, 39.29], [0.01, 4.5, 38.33], [5.62, 1.72, 37.31], [5.62, 4.5, 36.35], [7.48, 0.1, 34.74], [0.03, 3.32, 34.69], [5.61, 10.99, 59.88], [5.63, 14.21, 59.88], [0.02, 15.39, 58.24], [0.02, 12.6, 57.3], [5.63, 15.38, 56.26], [5.63, 12.59, 55.32], [0.01, 13.77, 53.69], [0.02, 11.44, 53.66], [5.61, 15.27, 50.43], [5.64, 12.94, 50.4], [0.02, 14.12, 48.76], [0.02, 11.33, 47.83], [5.63, 14.11, 46.78], [5.63, 11.33, 45.85], [0.01, 12.5, 44.22], [0.02, 15.74, 44.18], [5.61, 14.0, 40.95], [5.64, 11.68, 40.92], [0.02, 12.85, 39.29], [0.01, 15.63, 38.36], [5.63, 12.85, 37.31], [5.62, 15.62, 36.38], [0.03, 11.23, 34.7], [0.0, 14.46, 34.72], [5.61, 5.42, 59.88], [5.63, 8.65, 59.88], [0.02, 9.82, 58.24], [0.02, 7.03, 57.3], [5.63, 9.81, 56.26], [5.63, 7.03, 55.32], [0.01, 8.2, 53.69], [0.02, 5.87, 53.66], [5.61, 9.71, 50.43], [5.64, 7.38, 50.4], [0.02, 8.55, 48.76], [0.02, 5.76, 47.83], [5.63, 8.55, 46.78], [5.63, 5.76, 45.85], [0.01, 6.93, 44.22], [0.02, 10.17, 44.18], [5.61, 8.44, 40.95], [5.64, 6.11, 40.92], [0.02, 7.28, 39.29], [0.03, 10.06, 38.35], [5.63, 7.28, 37.31], [5.64, 10.07, 36.38], [7.46, 5.66, 34.69], [0.03, 8.89, 34.74], [1.88, 16.55, 59.88], [1.89, 3.08, 59.88], [3.75, 4.25, 58.24], [3.76, 1.47, 57.3], [1.89, 4.25, 56.26], [1.89, 1.46, 55.32], [3.75, 2.64, 53.69], [3.76, 0.31, 53.66], [1.88, 4.14, 50.43], [1.9, 1.81, 50.4], [3.76, 2.98, 48.76], [3.76, 0.2, 47.83], [1.89, 2.98, 46.78], [1.89, 0.19, 45.85], [3.75, 1.37, 44.22], [3.76, 4.6, 44.18], [1.88, 2.87, 40.95], [1.9, 0.54, 40.92], [3.76, 1.72, 39.29], [3.75, 4.49, 38.33], [1.89, 1.72, 37.31], [1.87, 4.49, 36.36], [3.75, 0.1, 34.78], [3.78, 3.36, 34.65], [1.88, 10.99, 59.88], [1.89, 14.21, 59.88], [3.75, 15.39, 58.24], [3.76, 12.6, 57.3], [1.89, 15.38, 56.26], [1.89, 12.59, 55.32], [3.75, 13.77, 53.69], [3.76, 11.44, 53.66], [1.88, 15.27, 50.43], [1.9, 12.94, 50.4], [3.76, 14.12, 48.76], [3.76, 11.33, 47.83], [1.89, 14.11, 46.78], [1.89, 11.33, 45.85], [3.75, 12.5, 44.22], [3.76, 15.74, 44.18], [1.88, 14.0, 40.95], [1.9, 11.68, 40.92], [3.76, 12.85, 39.29], [3.75, 15.63, 38.36], [1.88, 12.85, 37.31], [1.86, 15.63, 36.39], [3.78, 11.25, 34.73], [3.72, 14.46, 34.77], [1.88, 5.42, 59.88], [1.89, 8.65, 59.88], [3.75, 9.82, 58.24], [3.76, 7.03, 57.3], [1.89, 9.81, 56.26], [1.89, 7.03, 55.32], [3.75, 8.2, 53.69], [3.76, 5.87, 53.66], [1.88, 9.71, 50.43], [1.9, 7.38, 50.4], [3.76, 8.55, 48.76], [3.76, 5.76, 47.83], [1.89, 8.55, 46.78], [1.89, 5.76, 45.85], [3.75, 6.93, 44.22], [3.76, 10.17, 44.18], [1.88, 8.44, 40.95], [1.9, 6.11, 40.92], [3.76, 7.28, 39.29], [3.76, 10.07, 38.35], [1.89, 7.29, 37.31], [1.9, 10.07, 36.37], [3.7, 5.7, 34.78], [3.79, 8.9, 34.76]], "relaxed_positions_A": [[5.2, 1.6, 7.33], [2.29, 6.76, 7.32], [7.22, 1.43, 8.97], [0.27, 6.92, 8.97], [3.73, 4.18, 9.0], [3.74, 0.0, 8.6], [2.15, 1.39, 10.12], [5.33, 6.96, 10.12], [1.54, 5.63, 11.02], [5.93, 2.73, 11.02], [3.79, 6.74, 12.33], [3.68, 1.62, 12.34], [7.48, 0.0, 12.49], [7.48, 4.18, 12.39], [6.0, 5.63, 13.86], [1.48, 2.72, 13.86], [5.22, 1.45, 14.5], [2.26, 6.9, 14.5], [0.0, 2.68, 15.97], [0.0, 5.67, 15.97], [3.74, 4.17, 15.97], [3.74, 0.0, 15.97], [2.26, 1.45, 17.43], [5.22, 6.9, 17.43], [1.48, 5.63, 18.07], [6.0, 2.72, 18.07], [3.74, 6.86, 19.54], [3.74, 1.49, 19.54], [0.0, 0.0, 19.54], [0.0, 4.17, 19.54], [6.0, 5.63, 21.0], [1.48, 2.72, 21.0], [5.22, 1.45, 21.64], [2.26, 6.9, 21.64], [0.0, 2.68, 23.11], [0.0, 5.67, 23.11], [3.74, 4.17, 23.11], [3.74, 0.0, 23.11], [2.26, 1.45, 24.57], [5.22, 6.9, 24.57], [1.48, 5.63, 25.21], [6.0, 2.72, 25.21], [3.7, 6.57, 26.74], [3.78, 1.73, 26.74], [7.48, 0.0, 26.57], [0.0, 4.17, 26.68], [5.94, 5.6, 28.08], [1.55, 2.74, 28.08], [5.33, 1.44, 28.95], [2.16, 6.9, 28.95], [0.23, 1.42, 30.09], [7.25, 6.92, 30.09], [3.75, 4.17, 30.17], [3.76, 16.71, 30.43], [2.23, 1.54, 31.73], [5.26, 6.83, 31.74], [5.2, 9.95, 7.33], [2.29, 15.11, 7.32], [7.22, 9.78, 8.97], [0.27, 15.27, 8.97], [3.73, 12.53, 9.0], [3.74, 8.35, 8.6], [2.15, 9.74, 10.12], [5.33, 15.31, 10.12], [1.54, 13.98, 11.02], [5.93, 11.08, 11.02], [3.79, 15.09, 12.33], [3.68, 9.97, 12.34], [7.48, 8.35, 12.49], [7.48, 12.53, 12.39], [6.0, 13.98, 13.86], [1.48, 11.07, 13.86], [5.22, 9.8, 14.5], [2.26, 15.25, 14.5], [0.0, 11.03, 15.97], [0.0, 14.02, 15.97], [3.74, 12.52, 15.97], [3.74, 8.35, 15.97], [2.26, 9.8, 17.43], [5.22, 15.25, 17.43], [1.48, 13.98, 18.07], [6.0, 11.07, 18.07], [3.74, 15.21, 19.54], [3.74, 9.84, 19.54], [0.0, 8.35, 19.54], [0.0, 12.52, 19.54], [6.0, 13.98, 21.0], [1.48, 11.07, 21.0], [5.22, 9.8, 21.64], [2.26, 15.25, 21.64], [0.0, 11.03, 23.11], [0.0, 14.02, 23.11], [3.74, 12.52, 23.11], [3.74, 8.35, 23.11], [2.26, 9.8, 24.57], [5.22, 15.25, 24.57], [1.48, 13.98, 25.21], [6.0, 11.07, 25.21], [3.7, 15.0, 26.73], [3.77, 10.12, 26.73], [0.0, 8.35, 26.57], [-0.0, 12.53, 26.67], [5.94, 13.96, 28.06], [1.54, 11.09, 28.07], [5.3, 9.75, 28.93], [2.18, 15.29, 28.93], [0.19, 9.77, 30.06], [7.29, 15.27, 30.05], [3.75, 12.52, 30.12], [3.73, 8.34, 30.42], [2.2, 9.91, 31.67], [5.29, 15.14, 31.68], [5.61, 16.56, 59.87], [5.63, 3.08, 59.87], [0.01, 4.25, 58.23], [0.02, 1.47, 57.29], [5.62, 4.25, 56.25], [5.62, 1.46, 55.31], [0.01, 2.64, 53.68], [0.02, 0.31, 53.65], [5.61, 4.14, 50.42], [5.63, 1.81, 50.39], [0.01, 2.98, 48.75], [0.01, 0.2, 47.82], [5.62, 2.98, 46.77], [5.62, 0.19, 45.84], [0.01, 1.37, 44.21], [0.02, 4.61, 44.17], [5.61, 2.87, 40.94], [5.63, 0.55, 40.91], [0.01, 1.72, 39.28], [0.01, 4.5, 38.35], [5.62, 1.72, 37.29], [5.62, 4.5, 36.36], [7.48, 0.1, 34.74], [0.02, 3.32, 34.7], [5.61, 10.99, 59.87], [5.63, 14.21, 59.87], [0.01, 15.39, 58.23], [0.02, 12.6, 57.29], [5.62, 15.38, 56.25], [5.62, 12.59, 55.31], [0.01, 13.77, 53.68], [0.02, 11.44, 53.65], [5.61, 15.27, 50.42], [5.63, 12.95, 50.39], [0.01, 14.12, 48.75], [0.01, 11.33, 47.82], [5.62, 14.11, 46.77], [5.62, 11.33, 45.84], [0.01, 12.5, 44.21], [0.02, 15.74, 44.17], [5.61, 14.0, 40.94], [5.63, 11.68, 40.91], [0.01, 12.85, 39.28], [0.01, 15.63, 38.37], [5.63, 12.85, 37.3], [5.61, 15.62, 36.39], [0.04, 11.23, 34.7], [-0.0, 14.46, 34.72], [5.61, 5.42, 59.87], [5.63, 8.65, 59.87], [0.01, 9.82, 58.23], [0.02, 7.03, 57.29], [5.62, 9.82, 56.25], [5.62, 7.03, 55.31], [0.01, 8.2, 53.68], [0.02, 5.87, 53.65], [5.61, 9.71, 50.42], [5.63, 7.38, 50.39], [0.01, 8.55, 48.75], [0.01, 5.76, 47.82], [5.62, 8.55, 46.77], [5.62, 5.76, 45.84], [0.01, 6.94, 44.21], [0.02, 10.17, 44.17], [5.61, 8.44, 40.94], [5.63, 6.11, 40.91], [0.01, 7.28, 39.28], [0.03, 10.06, 38.36], [5.63, 7.28, 37.29], [5.64, 10.07, 36.37], [7.48, 5.67, 34.71], [0.03, 8.88, 34.75], [1.87, 16.56, 59.87], [1.89, 3.08, 59.87], [3.75, 4.25, 58.23], [3.75, 1.47, 57.29], [1.88, 4.25, 56.25], [1.88, 1.46, 55.31], [3.75, 2.64, 53.68], [3.76, 0.31, 53.65], [1.87, 4.14, 50.42], [1.89, 1.81, 50.39], [3.75, 2.98, 48.75], [3.75, 0.2, 47.82], [1.88, 2.98, 46.77], [1.88, 0.19, 45.84], [3.75, 1.37, 44.21], [3.76, 4.61, 44.17], [1.87, 2.87, 40.94], [1.89, 0.55, 40.91], [3.75, 1.72, 39.28], [3.75, 4.49, 38.35], [1.88, 1.72, 37.29], [1.87, 4.48, 36.36], [3.76, 0.1, 34.78], [3.77, 3.35, 34.67], [1.87, 10.99, 59.87], [1.89, 14.21, 59.87], [3.75, 15.39, 58.23], [3.75, 12.6, 57.29], [1.88, 15.38, 56.25], [1.88, 12.59, 55.31], [3.75, 13.77, 53.68], [3.76, 11.44, 53.65], [1.87, 15.27, 50.42], [1.89, 12.95, 50.39], [3.75, 14.12, 48.75], [3.75, 11.33, 47.82], [1.88, 14.11, 46.77], [1.88, 11.33, 45.84], [3.75, 12.5, 44.21], [3.76, 15.74, 44.17], [1.87, 14.0, 40.94], [1.89, 11.68, 40.91], [3.75, 12.85, 39.28], [3.75, 15.63, 38.37], [1.88, 12.85, 37.3], [1.87, 15.64, 36.38], [3.78, 11.25, 34.73], [3.72, 14.45, 34.77], [1.87, 5.42, 59.87], [1.89, 8.65, 59.87], [3.75, 9.82, 58.23], [3.75, 7.03, 57.29], [1.88, 9.82, 56.25], [1.88, 7.03, 55.31], [3.75, 8.2, 53.68], [3.76, 5.87, 53.65], [1.87, 9.71, 50.42], [1.89, 7.38, 50.39], [3.75, 8.55, 48.75], [3.75, 5.76, 47.82], [1.88, 8.55, 46.77], [1.88, 5.76, 45.84], [3.75, 6.94, 44.21], [3.76, 10.17, 44.17], [1.87, 8.44, 40.94], [1.89, 6.11, 40.91], [3.75, 7.28, 39.28], [3.76, 10.06, 38.36], [1.88, 7.28, 37.29], [1.9, 10.07, 36.37], [3.72, 5.7, 34.78], [3.78, 8.9, 34.77]], "largest_force_eV_per_A": 0.033}, "notes_on_the_results": {"warnings": ["In r²SCAN's narrower gaps the two crystals' bands overlap, so charge that passes between them may make the offsets too small.", "The joined cell has rearranged, moving an atom of Ag in Ag₂BaSnSe₄ by 1.3 Å, and another search could end elsewhere.", "Alone, the slab of Ag₂BaSnSe₄ has rearranged, moving an atom of Ag by 1.3 Å, much as in the joined cell. Its bare levels are that slab's, and the work is measured against it."]}, "run_times": ["structure search with the learned potential PET-MAD and D3 (256 atoms): 319 s on 16 vCPUs (Intel Xeon).", "r²SCAN+rVV10 potentials and edges of a bulk crystal in our DFT code, 2 runs (8 atoms): 8 to 10 s each on 16 vCPUs (AMD EPYC).", "HSE06 band edges of a bulk crystal in our DFT code, 2 runs (8 atoms): 9 to 16 s each on 16 vCPUs (AMD EPYC).", "r²SCAN+rVV10 relaxation of a slab in our DFT code, 3 runs (112 to 256 atoms): 84 to 914 s each on 16 vCPUs (AMD EPYC).", "r²SCAN+rVV10 single point of a slab in our DFT code (256 atoms): 574 s on 60 vCPUs (Intel Xeon).", "r²SCAN+rVV10 single point of a slab in our DFT code, 2 runs (112 to 144 atoms): 161 to 239 s each on 16 vCPUs (AMD EPYC, Intel Xeon)."]}